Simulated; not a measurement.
{"formula": "BeSc6Br10", "space_group": "P-1", "property": "orbital make-up of the electronic states", "method": {"name": "r²SCAN+rVV10, with Löwdin's projections of the states", "program": "our DFT code", "known_error": "In our tests on 61 crystals, our DFT code and VASP agreed within 0.05 eV on a centre and 1 point on a share nine times in ten, but another choice of orbitals often changes a share by 10 to 60% of itself, and typically moves a centre by 0.1 eV, or by 0.3 for an early metal's d and 0.7 for a metal's p."}, "notes": ["Our DFT code projects the states on free atoms' orbitals, made orthogonal by Löwdin's method, and our own script averages over energy, so counts and shares are approximate.", "A shell's centre is the mean energy of the middle 80% of its filled states, over all its element's atoms, and its marks are the means around their 10% and 90% points. Its count includes its share of the bonds, so a formally empty shell has one too.", "Energies are from the valence-band top, and states are counted down to −17 eV. A shell may have gaps between its marks, so its centre is a mean and needn't be a level. Weight in a distant band can pull a mark far out, and the centre too.", "The shares of the highest filled and the lowest empty state are means over any states that are degenerate with them. Those within 0.3 eV can differ, since a flatter band nearby can outweigh that state.", "The rest of the states lies in shells that aren't named, such as most elements' outer s, or in no orbital, as between the atoms. Most metals' empty p shells aren't projected on, so their neighbours' counts and shares take in part of that weight.", "The d shell of Sc is wide enough to take in part of the neighbours' states, so its weight in the filled states can be too high.", "These states are calculated without spin–orbit coupling, which would split Br 4p.", "The remaining notes are on the crystal's structure and ground state.", "r²SCAN+rVV10 can choose the wrong magnetic order, or give one to a crystal that really has none."], "caution": "The crystal's structure or ground state is in some doubt; see the notes after the results.", "structure": {"cell": {"a": 6.702, "b": 8.489, "c": 8.547, "alpha": 107.52, "beta": 96.95, "gamma": 104.79}, "sites": [["Be", "1a", 0, 0, 0], ["Sc", "2i", 0.0303, 0.7044, 0.9117], ["Sc", "2i", 0.1145, 0.04, 0.7499], ["Sc", "2i", 0.3599, 0.1305, 0.174], ["Br", "2i", 0.0889, 0.3696, 0.8192], ["Br", "2i", 0.2071, 0.7357, 0.647], ["Br", "2i", 0.2664, 0.0894, 0.4632], ["Br", "2i", 0.3557, 0.4541, 0.2725], ["Br", "2i", 0.4543, 0.8163, 0.0907]], "relaxed_in": "r²SCAN+rVV10", "starting_structure": "a guess, made by putting other elements into another crystal's structure, and relaxing or resizing it with learned potentials"}, "values": {"filled_shells": {"Sc 3d": {"electrons_per_atom": 1.7, "centre_eV": -2.68, "lower_mark_eV": -6.7, "upper_mark_eV": -0.1}, "Br 4p": {"electrons_per_atom": 5.4, "centre_eV": -4.92, "lower_mark_eV": -6.3, "upper_mark_eV": -3.7}}, "shares_within_0.3_eV_of_the_valence_band_top_percent": {"Sc 3d": 91, "Br 4p": 4, "the rest": 4}, "shares_within_0.3_eV_of_the_conduction_band_bottom_percent": {"Sc 3d": 92, "Br 4p": 5, "the rest": 4}, "shares_of_the_highest_filled_state_percent": {"Sc 3d": 91, "Br 4p": 5, "the rest": 4}, "shares_of_the_lowest_empty_state_percent": {"Sc 3d": 91, "Br 4p": 5, "the rest": 5}}, "ground_state": {"method": "r²SCAN+rVV10", "program": "our DFT code", "energy_above_hull_meV_per_atom": 8, "magnetic_order": "antiferromagnetic"}, "notes_on_the_results": {"notes": ["The remaining notes are on the crystal's structure and ground state.", "In r²SCAN+rVV10, a gap as narrow as this crystal's is often half the real one, or less."]}, "run_times": {"this_property": ["Our DFT code, r²SCAN+rVV10 single point with density of states (34 atoms, 48 k-points, 240-point k-mesh for the density of states, spin-polarised): 7.8 min on 16 vCPUs (Intel Xeon)."]}}